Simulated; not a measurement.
{"material": "amorphous Ge₁₉Se₆₉.₇Te₁₁.₃", "family": "chalcogenide glasses", "design": {"Ge": 19, "As": 0, "Sb": 0, "Si": 0, "Ga": 0, "chalcogens": {"Se": 86, "Te": 14}}, "nominal_atomic_percent": {"Ge": 19, "Se": 69.66, "Te": 11.34}, "method": "One small cell of this glass, which a learned potential quenched from the melt. r²SCAN-D3 in the DFT code relaxed the atoms without spin, in a cell whose volume the potential had set, and HSE06 was run on the result. A gap lies between a cell's highest filled and lowest empty levels at Γ. The gap without tail states leaves about four orbitals per hundred atoms out of each band. The formation energy is from the elements' crystals, with no correction. The quench is many orders of magnitude faster than any real melt's, and the glass has no hydrogen or pores, so a deposited film may be denser or lighter. This composition may crystallise or unmix when it is really melted. In tests r²SCAN-D3 lowered the potential's resting cells by 20 to 75 meV/atom, so the potential's structures are approximate.", "check_against_measurements": "None of these values has been checked against measurements.", "atoms_in_the_cell": {"Ge": 15, "Se": 55, "Te": 9}, "shows_crystalline_order": false, "formation_energy_ev_per_atom": -0.088, "r2scan_gap_ev": 1.093, "r2scan_gap_without_tail_states_ev": 1.764, "hse06_gap_ev": 1.627, "hse06_gap_without_tail_states_ev": 2.344, "relaxation": {"converged": true, "steps": 52, "energy_change_ev": -2.856, "largest_force_left_ev_per_angstrom": 0.057}, "structure_from_the_learned_potential": {"cubic_cell_side_angstrom": 13.755, "positions_angstrom": {"Ge": [[12.947, 12.348, 2.218], [8.52, 5.768, 5.462], [4.146, 11.148, 8.024], [10.469, 10.098, 1.663], [4.261, 3.779, 9.459], [1.211, 6.425, 4.482], [4.776, 1.131, 0.772], [2.009, 5.748, 10.105], [9.204, 7.634, 11.052], [9.994, 8.263, 7.586], [6.791, 4.14, 7.439], [8.14, 7.549, 2.308], [6.838, 9.874, 8.994], [1.216, 1.351, 2.065], [4.727, 7.934, 1.823]], "Se": [[10.227, 0.021, 7.495], [2.844, 2.521, 0.844], [13.425, 5.613, 9.778], [13.167, 3.383, 4.657], [5.901, 12.064, 9.334], [1.122, 7.402, 13.086], [10.395, 7.196, 5.492], [5.271, 2.563, 6.432], [8.939, 3.702, 6.565], [2.096, 13.6, 11.719], [6.571, 4.126, 9.795], [6.354, 2.6, 1.808], [1.371, 8.639, 3.612], [8.722, 11.24, 0.5], [4.866, 12.852, 2.042], [11.513, 0.5, 2.015], [1.473, 12.78, 1.829], [1.921, 11.2, 8.913], [13.459, 5.152, 3.136], [12.535, 11.458, 4.381], [4.121, 1.71, 8.315], [10.344, 7.746, 1.498], [8.491, 10.087, 7.296], [8.834, 5.802, 12.581], [13.619, 1.235, 8.442], [7.878, 5.364, 3.203], [2.894, 3.944, 11.383], [8.165, 1.148, 2.152], [3.299, 5.505, 8.135], [5.232, 0.792, 12.184], [6.648, 7.627, 0.471], [1.23, 1.919, 4.397], [7.346, 9.111, 11.185], [3.278, 9.52, 0.761], [9.428, 6.471, 9.017], [4.88, 8.889, 8.051], [2.59, 11.366, 11.192], [10.502, 4.349, 11.82], [6.541, 6.377, 6.629], [5.242, 8.757, 4.001], [3.621, 5.821, 1.889], [10.322, 10.688, 3.972], [10.097, 12.453, 12.727], [12.137, 9.138, 8.155], [2.355, 7.855, 11.149], [12.473, 13.067, 7.727], [0.468, 6.846, 6.659], [10.192, 0.611, 5.228], [7.55, 1.264, 12.227], [12.559, 10.591, 0.691], [7.525, 9.378, 3.726], [8.474, 13.149, 11.149], [12.96, 2.022, 0.965], [1.774, 12.037, 5.357], [11.19, 8.696, 11.829]], "Te": [[7.809, 0.142, 4.474], [13.288, 13.263, 11.949], [3.548, 5.319, 4.368], [4.262, 12.275, 5.688], [12.928, 5.609, 12.283], [5.103, 11.184, 0.15], [12.488, 1.792, 10.66], [11.285, 10.559, 10.098], [1.334, 9.44, 6.05]]}}, "structure_relaxed_by_dft": {"cubic_cell_side_angstrom": 13.755, "positions_angstrom": {"Ge": [[13.09, 12.108, 2.827], [8.934, 5.979, 5.734], [4.534, 11.408, 8.352], [10.403, 10.223, 2.013], [4.457, 3.938, 9.319], [1.507, 6.364, 4.613], [4.648, 1.189, 0.66], [1.762, 5.326, 9.287], [9.521, 7.623, 11.357], [10.221, 8.549, 7.852], [7.26, 4.344, 7.697], [8.236, 7.425, 2.654], [6.917, 9.817, 9.416], [1.049, 1.208, 2.102], [4.765, 7.906, 1.848]], "Se": [[8.607, 0.555, 7.223], [2.481, 2.238, 0.515], [0.24, 4.448, 7.646], [13.064, 3.574, 4.241], [6.169, 12.046, 9.947], [0.278, 6.356, 12.379], [10.626, 7.615, 5.696], [6.006, 2.605, 6.565], [9.544, 4.088, 7.07], [1.767, 13.506, 11.796], [6.686, 4.436, 9.99], [6.018, 2.768, 1.76], [1.874, 8.598, 3.837], [8.595, 11.094, 0.748], [4.923, 12.844, 1.787], [11.666, 0.259, 3.009], [1.551, 12.653, 2.249], [2.175, 11.911, 8.588], [13.732, 5.447, 3.014], [12.615, 10.876, 4.811], [4.48, 1.864, 8.201], [10.452, 7.869, 1.981], [8.418, 10.08, 7.606], [9.3, 5.654, 12.759], [12.421, 0.294, 7.268], [8.458, 5.222, 3.537], [2.758, 3.916, 10.954], [7.986, 1.438, 1.638], [3.694, 5.718, 7.935], [5.154, 0.987, 12.066], [6.833, 7.44, 0.765], [1.103, 2.089, 4.326], [7.456, 8.811, 11.473], [3.401, 9.345, 0.459], [10.012, 6.675, 9.262], [4.829, 9.059, 8.533], [1.896, 11.368, 10.866], [10.504, 4.167, 11.426], [6.889, 6.519, 6.787], [5.119, 8.827, 4.003], [3.58, 5.805, 1.93], [10.333, 11.18, 4.239], [9.933, 12.826, 13.515], [12.169, 9.798, 8.408], [0.654, 7.226, 10.216], [10.457, 12.819, 7.59], [0.31, 6.614, 6.68], [9.045, 1.446, 5.127], [7.43, 1.564, 11.872], [12.474, 10.749, 1.001], [7.486, 9.169, 4.062], [8.741, 13.382, 11.602], [12.621, 1.407, 1.201], [2.751, 11.978, 5.359], [11.333, 8.925, 12.152]], "Te": [[7.833, 13.569, 3.527], [13.077, 0.42, 11.542], [3.779, 5.137, 4.368], [5.219, 12.314, 6.024], [13.001, 4.071, 12.191], [4.946, 11.206, 13.546], [12.714, 1.89, 9.252], [11.105, 10.805, 10.485], [1.894, 9.752, 6.183]]}}, "run_times": ["a learned potential's quench at 0.5 K/ps in LAMMPS, 4 melts to a run, 4 runs (399 to 401 atoms): 5,923 to 7,379 s each on 4 vCPUs (AMD EPYC).", "a learned potential's quench of 6 small cells in LAMMPS (79 atoms): 308 s on 4 vCPUs (AMD EPYC).", "r²SCAN-D3 relaxation, 6 runs (79 atoms): 323 to 891 s each on 16 vCPUs (AMD EPYC).", "r²SCAN-D3 single point, 6 runs (79 atoms): 10 to 37 s each on 16 vCPUs (AMD EPYC, Intel Xeon).", "HSE06 single point, 6 runs (79 atoms): 30 to 80 s each on 16 vCPUs (AMD EPYC, Intel Xeon)."]}